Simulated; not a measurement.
{"formula": "BaNiSi", "space_group": "Cmce", "property": "plasma frequency and Fermi velocity", "method": {"name": "r²SCAN", "program": "The DFT code and BoltzTraP2 26.3.1", "known_error": "In our tests on 28 metals, its plasma frequencies missed the measured ones by 13% in the median and were mostly too high, most of all in the magnets Fe and FeSn, at 1.7 and 2.6 times the measured."}, "notes": ["BoltzTraP2 interpolated the bands from 779 irreducible k-points. The sums over the Fermi surface are at 300 K, without spin–orbit coupling. The plasma frequency is Drude's, unscreened. All electrons are taken to have one mean free path λ, which isn't calculated. Correlations that make electrons heavier are left out."], "structure": {"cell": {"a": 10.244, "b": 7.551, "c": 7.543}, "sites": [["Ba", "8d", 0.1899, 0, 0], ["Ni", "8f", 0, 0.1196, 0.3802], ["Si", "8f", 0, 0.1731, 0.6733]], "relaxed_in": "r²SCAN", "starting_structure": "a guess, made by putting other elements into another crystal's structure, and relaxing or resizing it with learned potentials"}, "values": {"plasma_frequency_eV": 2.92, "rms_fermi_velocity_1e5_m_per_s": 3.18, "resistivity_times_mean_free_path_1e-16_ohm_m2": 19.5, "lowest_plasma_frequency_eV": 1.74, "highest_plasma_frequency_eV": 3.4, "resistivity_times_mean_free_path_along_best_axis_1e-16_ohm_m2": 14.7, "resistivity_times_mean_free_path_along_worst_axis_1e-16_ohm_m2": 50.2}, "ground_state": {"method": "r²SCAN", "program": "dft", "energy_above_hull_meV_per_atom": 7, "magnetic_order": "none"}, "notes_on_the_results": {"notes": ["The plasma frequency is 3.40 eV along c, 3.32 along b and 1.74 along a, with a root mean square of 2.92. On their own k-mesh, these sums have 0.79 states per eV and atom at the Fermi level.", "The resistivity times λ is 14.7 × 10⁻¹⁶ Ω m² along c, 15.2 along b and 50.2 along a, with a harmonic mean of 19.5.", "The remaining notes are on the crystal's structure and ground state.", "The crystal lies 7 meV per atom above another structure of this formula, one from our own calculations in space group C2/m."]}, "run_times": {"this_property": ["r²SCAN single point with band energies, 7 runs (12 atoms, 144 k-points): from 12 s (bands at 58 k-points) to 30 s (bands at 779 k-points) on 16 vCPUs (AMD EPYC), summing to 2.4 min.", "BoltzTraP2, band interpolation and Boltzmann transport, 4 runs (12 atoms, 6 bands): from 3 s (58 irreducible k-points) to 6 s (779 irreducible k-points) on 4 vCPUs (AMD EPYC), summing to 16 s.", "Together these used 39 vCPU-minutes."]}}